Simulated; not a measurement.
{"reaction": "WOCl4 + HBr → WOBrCl3 + HCl", "what": "Protolysis in the gas: the Br of HBr takes the place of Cl on W, and that leaves with its H.", "about": "One reaction of two uncharged molecules in the gas. The first is a precursor for atomic layer or chemical vapour deposition, a fragment of one or the product of its earlier exchanges, and the other a co-reactant, etchant, by-product or radical that it may meet. Such reactions run where doses overlap, and are only analogues of those on a surface. The reaction was listed by rule, so the same pair may react faster in another way, and its molecules may never have been made. Each is taken as a monomer, though some, such as BH3 and many of Al's, dimerise. Formulas show which atoms are joined, and no multiple bonds.", "method": {"program": "PySCF 2.15.1, in Gaussian basis sets with density fitting. Elements beyond Kr have scalar-relativistic core potentials, and lighter ones no relativity.", "search": "The learned potential OrbMol-v2 searched each molecule's shapes, conformers and spins. It sought the path from random guesses with the bonds half made, and by drawing the free molecules together, and followed each saddle down on both sides. Isomers of one complex are taken to interconvert freely.", "structures": "The lowest few forms of each molecule and the lowest path's saddles were relaxed in ωB97X-D3(BJ), in def2-TZVP with def2-SVP on C and H. So were that path's intermediates, and the reactants' complex and the deepest one where the potential binds them by over 34 kJ/mol, in one whole spin. That functional also gave the harmonic vibrations (by finite differences), the dipoles, the Mayer bond orders and the Hirshfeld charges, whose free atoms are spherical, spin-restricted Hartree–Fock ones.", "energies": "Single points on those structures in def2-TZVPD, with no counterpoise correction. ωB97M-V is the main method, and each molecule has the spin that is lowest in it. Open shells are unrestricted, and so is a singlet saddle, pair's complex or molecule with a partly filled d shell, where ωB97X-D3(BJ) finds that lower. Those states were tested for stability only in that functional, from which the others start. The d⁰ molecules of Cr, Ru and Os were tested too, unless a doubt says otherwise, but are taken as open shells only where all four functionals prefer that by 8 kJ/mol or more, since exact exchange favours it. Other singlet molecules are restricted and untested. r²SCAN has no exact exchange, and usually puts barriers too low. Spin–orbit coupling is left out, but for the levels of free O, OH and halogen atoms, which are from separate first-order PBE0 runs in our DFT code.", "CCSD(T)": "On restricted Hartree–Fock orbitals with a frozen core, in def2-TZVPP, plus MP2's change on going to def2-QZVPP. It isn't extrapolated to a complete basis. Transition metals' outer s and p shells, and the d shells of Ga to Br and In to I, are correlated in these valence bases with no counterpoise correction, which overbinds their saddles and complexes (by up to 26 kJ/mol, or 39%, in a few tests in MP2).", "thermal_terms": "Ideal gases at 1 bar, of rigid rotors with unscaled harmonic vibrations, each in one conformer. The entropy of modes under about 100 cm⁻¹ is damped by Grimme's formula. All the methods share these terms.", "rates": "Transition-state theory from the free reactants over each saddle, with Eckart's tunnelling. That is in series with their meeting, as hard spheres 5 Å across, and with the products' parting, by detailed balance with such a meeting (or for a single product, with its falling apart at kT/h). They're forward rates, in the limit of high pressure, with any complex in a steady state. An error of 10 kJ/mol changes one eightfold at 300 °C. The shared entropies' error can be tenfold too, and isn't in the spread."}, "known_errors": ["Against measurements on small molecules, ωB97M-V missed three of our five marks. Its reaction enthalpies are off by 7 kJ/mol on average (8%) in 27 cases with no transition metal, which passed, and by 20 (24%) in 14 with one, which missed. Its 16 rates of abstraction are off threefold on average, which passed. Its 12 other rates are off twentyfold, and their changes between like cases by 106%, which missed. The worst are its only two of transition metals: Ti(NMe2)4 with NH3 is ten million times too slow, for no known reason, and Fe(CO)4 with H2, which changes spin, 20,000 times too fast. Its 20 activation energies are off by 7 kJ/mol (42%), which missed. In that order CCSD(T), which lacks that Ti case, is off by 6%, 16%, elevenfold, eightfold and 21%. Four more cases have no calculated rate. Nearly all the rates are of silanes and germanes, and none is of Mo, W, Ru, Rh or Ir, nor of an exchange between centres, a silylation, an addition to an oxo or a transfer of O.", "In 47 random cases with a rate, most of them small, a separate search from other random starts gave one over ten times higher in 1 (2%), by 300,000 times, and over ten times lower in 2.", "DFT refines only the potential's lowest saddle for a stage, unless that fails. "], "molecules": {"WOCl4": {"spin": "singlet", "reacting_bonds": ["W–Cl 2.28 Å, order 1.10"], "charges_e": ["W +0.69"], "dipole_D": 0.46, "symmetry_number": 4}, "HBr": {"spin": "singlet", "reacting_bonds": ["H–Br 1.42 Å, order 0.99"], "dipole_D": 0.95, "symmetry_number": 1}, "WOBrCl3": {"spin": "singlet", "reacting_bonds": ["W–Br 2.43 Å, order 1.09"], "charges_e": ["W +0.66"], "dipole_D": 0.49, "symmetry_number": 1}, "HCl": {"spin": "singlet", "reacting_bonds": ["H–Cl 1.28 Å, order 0.99"], "dipole_D": 1.26, "symmetry_number": 1}}, "reaction_enthalpy_at_298_K_kJ_mol": {"ωB97M-V": 1.6, "PW6B95-D3(BJ)": -1.0, "PBE0-D3(BJ)": -1.1, "r²SCAN-D4": 1.6, "CCSD(T)": -2.5, "range": "4.1 kJ/mol, of values near zero", "signs": "too near zero to tell"}, "of_which_zero_point_kJ_mol": 0.5, "reaction_entropy_at_298_K_J_mol_K": 10.4, "ωB97M-V_reaction_free_energy_at_1_bar_kJ_mol": {"100 °C": -2.2, "200 °C": -3.2, "300 °C": -4.1, "400 °C": -5.1}, "paths": [{"whole_spin": "singlet", "tries": 192, "path": "The lowest found. A lower one may exist.", "stages": [{"saddle_between": "the reactants' complex and the products' complex, by descents in DFT", "imaginary_mode_cm-1": "340i", "enthalpy_over_the_free_reactants_at_298_K_kJ_mol": {"ωB97M-V": 40.8, "PW6B95-D3(BJ)": 35.5, "PBE0-D3(BJ)": 28.8, "r²SCAN-D4": 28.3, "CCSD(T)": 34.2, "range": "12.5 kJ/mol, 37% of their mean size", "signs": "agree"}, "of_which_zero_point_kJ_mol": -1.0, "entropy_at_298_K_J_mol_K": -147.5, "parting": ["W–Cl 2.57 Å, order 0.53", "H–Br 1.81 Å, order 0.35"], "forming": ["W–Br 2.75 Å, order 0.57", "H–Cl 1.46 Å, order 0.57"], "charge_on_the_first_reactants_atoms_e": 0.09, "structure_Å": "W 0.00 0.00 0.00; Cl 2.49 -0.50 0.44; Cl -1.99 0.53 -0.85; Cl 0.65 2.15 0.36; Cl -0.02 -2.15 -0.75; O -0.35 -0.35 1.59; Br 1.35 0.40 -2.36; H 2.39 -0.12 -0.97"}]}], "rates": {"°C": [100, 200, 300, 400], "log10_rate_constant_cm3_per_molecule_and_s": {"ωB97M-V": [-19.8, -18.4, -17.5, -16.8], "PW6B95-D3(BJ)": [-19.1, -17.8, -17.0, -16.4], "PBE0-D3(BJ)": [-18.1, -17.1, -16.4, -15.9], "r²SCAN-D4": [-18.0, -17.0, -16.3, -15.8], "CCSD(T)": [-18.9, -17.7, -16.9, -16.3], "range": [1.8, 1.4, 1.2, 1.0]}, "ωB97M-V_log10_chance_per_collision": [-10.2, -8.9, -8.0, -7.4], "ωB97M-V_limited_at_300_°C_by": "a saddle", "ωB97M-V_tunnelling_factor_at_the_highest_saddle": [1.1, 1.0, 1.0, 1.0]}, "run_times": ["search over shapes, conformers and spins, with the learned potential OrbMol-v2, 4 runs (2 to 6 atoms): 10 to 20 s each on 4 vCPUs (AMD EPYC, Intel Xeon).", "ωB97X-D3(BJ) relaxations and vibrations, and single points in four functionals, in PySCF, 2 runs (6 atoms): 356 to 471 s each on 8 vCPUs (AMD EPYC).", "ωB97X-D3(BJ) relaxations and vibrations, and single points in four functionals, in PySCF, 2 runs (2 atoms): 8 to 10 s each on 4 vCPUs (AMD EPYC).", "search for a reaction's path, with the learned potential OrbMol-v2, 2 runs (8 atoms): 173 to 274 s each on 16 vCPUs (AMD EPYC).", "ωB97X-D3(BJ) saddle search and vibrations, and single points in four functionals, in PySCF (8 atoms): 2,180 s on 8 vCPUs (AMD EPYC).", "CCSD(T) in a triple-zeta basis, and MP2 in that and a quadruple-zeta one, in PySCF, 2 runs (6 to 8 atoms): 731 to 1,764 s each on 16 vCPUs (AMD EPYC).", "CCSD(T) in a triple-zeta basis, and MP2 in that and a quadruple-zeta one, in PySCF (6 atoms): 892 s on 8 vCPUs (AMD EPYC).", "CCSD(T) in a triple-zeta basis, and MP2 in that and a quadruple-zeta one, in PySCF, 2 runs (2 atoms): 4 to 6 s each on 4 vCPUs (AMD EPYC)."]}